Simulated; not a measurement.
{"material": "I222 Ag₂BaSnSe₄(010) on F-43m ZnSe(111)A", "family": "junctions of semiconductors and insulators", "design": {"substrate": "ZnSe", "film": "Ag2BaSnSe4", "fit": 1}, "method": "One abrupt interface between two stoichiometric slabs in vacuum, at 0 K, with the film strained to the substrate. Indices are on the axes of each space group's standard setting. Each crystal was relaxed beforehand in r²SCAN+rVV10 in VASP. The learned potential PET-MAD ranked its faces and endings, and with D3 chose the arrangement, and but for magnetic metals and some other magnets set the film's thinning and inner displacements and each slab's far face, which DFT holds as they are. r²SCAN+rVV10 in our DFT code (PAW, 480 eV, dipole correction) relaxed up to 6 Å on each side of the interface, and the same atoms of each slab alone, for up to three pairs of endings. The values are those of the pair with the highest work of separation less the cost of its two cuts, which is the potential's less what the bare slabs gain in DFT. Band edges are those of the unstrained bulk crystals in HSE06, plus any spin–orbit shift from r²SCAN in VASP, lined up by the atoms' potentials in each slab's middle, and followed to the interface along any field there.", "check_against_measurements": {"summary": "The valence offsets were compared with published measurements on 103 pairs, whatever face was measured, and the conduction offsets on 40, many of them derived from measured gaps. They were 0.91 and 0.93 eV off (root mean square). Half of the valence offsets were within 0.38 eV, but 19 missed by over 1 eV, and the worst by 3.9 eV. Sorted afterwards, those with a face that is said to be made neutral by a partly filled plane, or with a warning of a field, did no better than predicting no change, and those with a gap of over 6 eV were about 1.2 eV off. The work and the dipole are unchecked. About a fifth of the library was added after this comparison: most of its magnets, ordered alloys and semimetals, every crystal of over 24 atoms, and those with Pr, Nd or a noble gas.", "properties": {"valence offset": {"bar": "missed, with a mean error in a change of 0.92 eV, against a bar of 0.35 and 1.76 for predicting no change", "least_change_taken_as_resolved": "0.95 eV"}, "conduction offset": {"bar": "missed, with a mean error in a change of 0.70 eV, against a bar of 0.35 and 1.42 for predicting no change", "least_change_taken_as_resolved": "0.95 eV"}}}, "known_limit": "Our DFT code often warns that a k-mesh, which is shifted off Γ, lacks the crystal's symmetry. For 107 bulk crystals with that warning, the HSE06 gaps were within 0.1 eV of VASP's. Its effect on the slabs is untested.", "warnings": ["Nothing tests how far the two crystals would react in time, or whether this interface could be grown. Other faces, endings or oxygen contents can give very different values."], "caution": "Some of these results are doubtful; see the notes after them.", "substrate": {"formula": "ZnSe", "space_group": "F-43m", "lattice_lengths_A": [5.645, 5.645, 5.645], "face": "(111)A", "cells_in_the_ending": 4, "outer_planes_before_relaxing": "Se, Zn₄ at 2.4 Å", "on_the_relaxed_bare_face": "each element's outermost atom lies at a depth of 0.0 Å for Se and 1.7 Å for Zn", "hse06_gap_eV": 2.34, "r2scan_rvv10_gap_without_spin_orbit_coupling_eV": 1.87, "spin_orbit_coupling_included": true, "bare_ionisation_energy_eV": 6.6, "bare_electron_affinity_eV": 4.26}, "film": {"formula": "Ag2BaSnSe4", "space_group": "I222", "lattice_lengths_A": [7.139, 7.479, 8.349], "face": "(010)", "cells_in_the_ending": 1, "outer_planes_before_relaxing": "Se₂, Ag₂BaSn at 1.5 Å, Se₂ at 3.0 Å", "on_the_relaxed_bare_face": "each element's outermost atom lies at a depth of 0.0 Å for Se, 1.4 Å for Sn, 1.6 Å for Ag and 1.8 Å for Ba", "note": "The lattice lengths are the unstrained crystal's, and the bare levels the strained film's.", "hse06_gap_eV": 0.87, "r2scan_rvv10_gap_without_spin_orbit_coupling_eV": 0.39, "spin_orbit_coupling_included": true, "bare_ionisation_energy_eV": 5.12, "bare_electron_affinity_eV": 4.25}, "fit": "2 cells of Ag₂BaSnSe₄(010) on 8 of ZnSe(111)A, with [001] along [10-1], in 110.4 Å² and 208 atoms; the film is strained by −3.2% and −4.4% in the plane and +4.8% along its normal", "values": {"valence_offset_eV": 1.28, "conduction_offset_eV": -0.19, "work_of_separation_J_per_m2": 0.73, "shortest_distance_across_A": 2.44, "interface_dipole_eV": -0.2, "alignment": "straddling (type I), with the lower conduction edge in Ag₂BaSnSe₄ and the higher valence edge in Ag₂BaSnSe₄"}, "standard_errors": {}, "definitions": {"valence_offset_eV": "The film's valence edge less the substrate's.", "conduction_offset_eV": "The film's conduction edge less the substrate's.", "work_of_separation_J_per_m2": "The energy to part the interface into two relaxed slabs, with the film still strained.", "shortest_distance_across_A": "The shortest distance between an atom of the substrate and one of the film.", "interface_dipole_eV": "How far joining raises the film's levels against the substrate's, from where a common vacuum level puts them."}, "search": ["the learned potential PET-MAD, with D3's dispersion, relaxed 32 placings of 2 pairs of endings, and has a work of separation of 0.71 J/m² for this one", "ZnSe(111)A is made neutral by a partly filled outer plane, and ends, before relaxing and in 4 cells of its face, in Se, Zn₄ at 2.4 Å", "Ag₂BaSnSe₄ ends, before relaxing and in one cell of its face, in Se₂, Ag₂BaSn at 1.5 Å, Se₂ at 3.0 Å", "Ag₂BaSnSe₄ is chiral, and the search may have laid it in either hand"], "other_endings": ["in the same DFT with ZnSe ending in Zn₃, Se₄ at 0.8 Å, which ranks 0.32 J/m² behind: valence offset −0.01 eV, conduction offset −1.48 eV, dipole −0.40 eV and work of separation 0.28 J/m², with a bare ionisation energy of 5.52 eV for ZnSe and Se–Zn nearest across (its joined cell's furthest atom, of Zn, moved 0.78 Å)"], "bonding": "shortest distance across 2.44 Å (Se–Zn, the film's atom first); contacts within 1.17 times their covalent radii and 0.7 Å of both atoms' shortest: Se–Zn 3.6 per nm² at 2.44–2.74 Å, Ag–Se 3.6 per nm² at 2.60–2.77 Å, Ag–Zn 0.9 per nm² at 2.80 Å, Ba–Se 0.9 per nm² at 3.36 Å", "structure": {"cell_A": [[7.983, 0.0, 0.0], [0.0, 13.827, 0.0], [0.0, 0.0, 60.48]], "symbols": "Se Se Se Zn Zn Zn Zn Se Se Se Se Zn Zn Zn Zn Se Se Se Se Zn Zn Zn Zn Se Se Se Se Zn Zn Zn Zn Se Se Se Se Zn Zn Zn Zn Se Se Se Se Zn Zn Zn Zn Se Se Se Se Zn Zn Zn Zn Se Se Se Se Zn Zn Zn Zn Se Se Se Se Zn Zn Zn Zn Se Se Se Se Zn Zn Zn Zn Se Se Se Se Zn Zn Zn Zn Se Se Se Se Zn Zn Zn Zn Se Se Se Se Zn Zn Zn Zn Se Se Se Se Zn Zn Zn Zn Se Se Se Ag Ag Ba Sn Se Se Se Se Ag Ag Ba Sn Se Se Se Se Ag Ag Ba Sn Se Se Se Se Ag Ag Ba Sn Se Se Se Se Ag Ag Ba Sn Se Se Se Se Ag Ag Ba Sn Se Se Se Se Ag Ag Ba Sn Se Se Se Se Ag Ag Ba Sn Se Se Se Se Ag Ag Ba Sn Se Se Se Se Ag Ag Ba Sn Se Se Se Se Ag Ag Ba Sn Se Se Se Se Ag Ag Ba Sn Se Se", "substrate_atoms": 112, "positions_from_the_learned_potential_A": [[1.97, 5.79, 7.49], [4.0, 2.27, 7.48], [6.03, 5.79, 7.49], [0.01, 13.34, 8.51], [5.57, 3.7, 8.51], [4.0, 0.01, 8.46], [2.42, 3.7, 8.51], [0.0, 0.02, 10.89], [6.0, 3.45, 10.89], [3.99, 0.0, 10.91], [1.98, 3.45, 10.89], [2.02, 1.14, 11.71], [0.0, 4.63, 11.71], [5.97, 1.14, 11.71], [3.99, 4.61, 11.72], [2.0, 1.15, 14.16], [7.98, 4.61, 14.16], [5.99, 1.15, 14.16], [3.99, 4.61, 14.16], [3.99, 2.3, 14.97], [2.0, 5.76, 14.97], [0.0, 2.3, 14.97], [5.99, 5.76, 14.97], [3.99, 2.3, 17.41], [2.0, 5.76, 17.41], [0.0, 2.3, 17.41], [5.99, 5.76, 17.41], [5.99, 3.46, 18.23], [3.99, 6.91, 18.23], [2.0, 3.46, 18.23], [0.0, 6.91, 18.23], [5.99, 3.46, 20.67], [3.99, 6.91, 20.67], [2.0, 3.46, 20.67], [0.0, 6.91, 20.67], [0.0, 4.61, 21.49], [2.0, 1.15, 21.49], [3.99, 4.61, 21.49], [5.99, 1.15, 21.49], [0.0, 4.61, 23.93], [2.0, 1.15, 23.93], [3.99, 4.61, 23.93], [5.99, 1.15, 23.93], [1.99, 5.77, 24.66], [3.99, 2.3, 24.61], [5.99, 5.77, 24.7], [7.98, 2.31, 24.9], [1.91, 5.78, 27.06], [3.99, 2.24, 26.99], [5.95, 5.86, 27.12], [7.96, 2.38, 27.51], [0.04, 13.79, 28.04], [5.73, 3.6, 28.01], [3.97, 13.82, 27.97], [2.21, 3.55, 27.99], [4.05, 4.59, 29.73], [5.96, 12.7, 7.49], [0.01, 9.18, 7.48], [2.04, 12.7, 7.49], [4.0, 6.43, 8.51], [1.58, 10.62, 8.51], [0.01, 6.92, 8.46], [6.41, 10.62, 8.51], [4.0, 6.93, 10.89], [2.01, 10.36, 10.89], [0.0, 6.92, 10.91], [5.97, 10.36, 10.89], [6.01, 8.06, 11.71], [3.99, 11.54, 11.71], [1.98, 8.06, 11.71], [0.0, 11.52, 11.72], [5.99, 8.07, 14.16], [3.99, 11.52, 14.16], [2.0, 8.07, 14.16], [7.98, 11.52, 14.16], [0.0, 9.22, 14.97], [5.99, 12.67, 14.97], [3.99, 9.22, 14.97], [2.0, 12.67, 14.97], [0.0, 9.22, 17.41], [5.99, 12.67, 17.41], [3.99, 9.22, 17.41], [2.0, 12.67, 17.41], [2.0, 10.37, 18.23], [0.0, 0.0, 18.23], [5.99, 10.37, 18.23], [3.99, -0.0, 18.23], [2.0, 10.37, 20.67], [0.0, 0.0, 20.67], [5.99, 10.37, 20.67], [3.99, -0.0, 20.67], [3.99, 11.52, 21.49], [5.99, 8.07, 21.49], [0.0, 11.52, 21.49], [2.0, 8.07, 21.49], [3.99, 11.52, 23.93], [5.99, 8.07, 23.93], [0.0, 11.52, 23.93], [2.0, 8.07, 23.93], [5.98, 12.67, 24.78], [7.97, 9.2, 24.8], [2.01, 12.68, 24.68], [4.0, 9.21, 24.74], [5.99, 12.65, 27.25], [7.9, 9.15, 27.3], [2.02, 12.65, 27.11], [4.03, 9.15, 27.19], [3.84, 6.79, 28.09], [1.98, 10.29, 27.62], [7.98, 6.8, 28.12], [5.9, 10.38, 28.25], [5.87, 10.21, 30.6], [4.09, 4.75, 53.0], [7.23, 8.91, 53.0], [7.12, 6.98, 51.38], [4.21, 6.67, 51.38], [1.67, 3.36, 51.26], [5.66, 3.38, 51.57], [4.3, 8.78, 49.99], [7.04, 4.87, 49.99], [0.24, 8.27, 48.98], [3.11, 5.38, 48.98], [3.15, 3.36, 47.47], [0.21, 3.38, 47.47], [5.67, 6.83, 47.48], [1.68, 6.83, 47.49], [0.26, 5.41, 45.94], [3.1, 8.25, 45.94], [4.25, 4.82, 45.09], [7.09, 8.84, 45.09], [7.14, 6.82, 43.55], [4.2, 6.84, 43.55], [1.68, 3.37, 43.56], [5.67, 3.37, 43.57], [4.25, 8.86, 42.02], [7.09, 4.79, 42.02], [0.26, 8.27, 41.17], [3.1, 5.38, 41.17], [3.15, 3.36, 39.63], [0.21, 3.38, 39.63], [5.67, 6.83, 39.64], [1.68, 6.83, 39.65], [0.26, 5.41, 38.11], [3.1, 8.25, 38.11], [4.25, 4.82, 37.25], [7.09, 8.84, 37.25], [7.16, 6.94, 35.53], [4.15, 6.83, 35.68], [1.65, 3.37, 35.61], [5.71, 3.42, 35.74], [4.19, 8.95, 34.25], [7.03, 4.83, 34.12], [0.12, 8.53, 33.29], [2.91, 5.55, 33.46], [3.4, 10.36, 31.7], [0.56, 10.05, 30.96], [5.41, 7.15, 31.85], [1.39, 6.86, 31.92], [7.82, 5.59, 30.3], [2.64, 8.31, 30.23], [4.09, 11.66, 53.0], [7.23, 2.0, 53.0], [7.12, 0.07, 51.38], [4.21, 13.59, 51.38], [1.67, 10.28, 51.26], [5.66, 10.29, 51.57], [4.3, 1.87, 49.99], [7.04, 11.79, 49.99], [0.24, 1.36, 48.98], [3.11, 12.29, 48.98], [3.15, 10.28, 47.47], [0.21, 10.29, 47.47], [5.67, 13.74, 47.48], [1.68, 13.74, 47.49], [0.26, 12.32, 45.94], [3.1, 1.34, 45.94], [4.25, 11.73, 45.09], [7.09, 1.92, 45.09], [7.14, 13.73, 43.55], [4.2, 13.75, 43.55], [1.68, 10.28, 43.56], [5.67, 10.28, 43.57], [4.25, 1.95, 42.02], [7.09, 11.71, 42.02], [0.26, 1.36, 41.17], [3.1, 12.29, 41.17], [3.15, 10.28, 39.63], [0.21, 10.29, 39.63], [5.67, 13.74, 39.64], [1.68, 13.74, 39.65], [0.26, 12.32, 38.11], [3.1, 1.34, 38.11], [4.25, 11.73, 37.25], [7.09, 1.92, 37.25], [7.07, 13.7, 35.82], [4.06, 13.63, 35.59], [1.69, 10.24, 35.8], [5.7, 10.31, 35.75], [4.34, 1.92, 34.18], [7.26, 11.72, 34.31], [0.54, 2.02, 32.59], [2.93, 12.31, 33.33], [4.17, 3.53, 32.12], [1.66, 3.62, 30.76], [5.86, 13.39, 32.05], [1.93, 0.13, 31.67], [0.37, 12.65, 30.2], [3.78, 1.02, 30.18]], "relaxed_positions_A": [[1.97, 5.79, 7.49], [4.0, 2.27, 7.48], [6.03, 5.79, 7.49], [0.01, 13.34, 8.51], [5.57, 3.7, 8.51], [4.0, 0.01, 8.46], [2.42, 3.7, 8.51], [0.0, 0.02, 10.89], [6.0, 3.45, 10.89], [3.99, 0.0, 10.91], [1.98, 3.45, 10.89], [2.02, 1.14, 11.71], [0.0, 4.63, 11.71], [5.97, 1.14, 11.71], [3.99, 4.61, 11.72], [2.0, 1.15, 14.16], [7.98, 4.61, 14.16], [5.99, 1.15, 14.16], [3.99, 4.61, 14.16], [3.99, 2.3, 14.97], [2.0, 5.76, 14.97], [0.0, 2.3, 14.97], [5.99, 5.76, 14.97], [3.99, 2.3, 17.41], [2.0, 5.76, 17.41], [0.0, 2.3, 17.41], [5.99, 5.76, 17.41], [5.99, 3.46, 18.23], [3.99, 6.91, 18.23], [2.0, 3.46, 18.23], [0.0, 6.91, 18.23], [5.99, 3.46, 20.67], [3.99, 6.91, 20.67], [2.0, 3.46, 20.67], [0.0, 6.91, 20.67], [0.0, 4.61, 21.49], [2.0, 1.15, 21.49], [3.99, 4.61, 21.49], [5.99, 1.15, 21.49], [0.0, 4.61, 23.93], [2.0, 1.15, 23.93], [3.99, 4.61, 23.93], [5.99, 1.15, 23.93], [1.99, 5.77, 24.68], [3.99, 2.3, 24.62], [5.99, 5.77, 24.72], [7.98, 2.31, 24.92], [1.93, 5.77, 27.08], [3.99, 2.24, 27.0], [5.93, 5.88, 27.14], [7.96, 2.38, 27.51], [0.04, 13.79, 28.05], [5.72, 3.62, 28.02], [3.97, 13.81, 27.98], [2.2, 3.54, 28.0], [4.07, 4.58, 29.78], [5.96, 12.7, 7.49], [0.01, 9.18, 7.48], [2.04, 12.7, 7.49], [4.0, 6.43, 8.51], [1.58, 10.62, 8.51], [0.01, 6.92, 8.46], [6.41, 10.62, 8.51], [4.0, 6.93, 10.89], [2.01, 10.36, 10.89], [0.0, 6.92, 10.91], [5.97, 10.36, 10.89], [6.01, 8.06, 11.71], [3.99, 11.54, 11.71], [1.98, 8.06, 11.71], [0.0, 11.52, 11.72], [5.99, 8.07, 14.16], [3.99, 11.52, 14.16], [2.0, 8.07, 14.16], [7.98, 11.52, 14.16], [0.0, 9.22, 14.97], [5.99, 12.67, 14.97], [3.99, 9.22, 14.97], [2.0, 12.67, 14.97], [0.0, 9.22, 17.41], [5.99, 12.67, 17.41], [3.99, 9.22, 17.41], [2.0, 12.67, 17.41], [2.0, 10.37, 18.23], [0.0, 0.0, 18.23], [5.99, 10.37, 18.23], [3.99, 0.0, 18.23], [2.0, 10.37, 20.67], [0.0, 0.0, 20.67], [5.99, 10.37, 20.67], [3.99, 0.0, 20.67], [3.99, 11.52, 21.49], [5.99, 8.07, 21.49], [0.0, 11.52, 21.49], [2.0, 8.07, 21.49], [3.99, 11.52, 23.93], [5.99, 8.07, 23.93], [0.0, 11.52, 23.93], [2.0, 8.07, 23.93], [5.98, 12.67, 24.79], [7.97, 9.2, 24.82], [2.01, 12.68, 24.68], [4.0, 9.21, 24.75], [5.99, 12.66, 27.24], [7.89, 9.16, 27.31], [2.02, 12.65, 27.11], [4.03, 9.16, 27.18], [3.82, 6.81, 28.18], [1.98, 10.3, 27.62], [7.98, 6.8, 28.12], [5.89, 10.4, 28.25], [5.86, 10.23, 30.59], [4.1, 4.75, 53.0], [7.23, 8.91, 53.0], [7.12, 6.98, 51.38], [4.21, 6.67, 51.38], [1.68, 3.36, 51.26], [5.67, 3.38, 51.57], [4.3, 8.78, 49.99], [7.04, 4.87, 49.99], [0.24, 8.27, 48.98], [3.12, 5.38, 48.98], [3.15, 3.36, 47.47], [0.21, 3.38, 47.47], [5.67, 6.83, 47.48], [1.68, 6.83, 47.49], [0.26, 5.41, 45.94], [3.1, 8.25, 45.94], [4.25, 4.82, 45.09], [7.09, 8.84, 45.09], [7.14, 6.82, 43.55], [4.21, 6.84, 43.55], [1.68, 3.37, 43.56], [5.68, 3.37, 43.57], [4.25, 8.86, 42.03], [7.09, 4.79, 42.02], [0.26, 8.27, 41.17], [3.1, 5.38, 41.17], [3.15, 3.36, 39.63], [0.21, 3.38, 39.63], [5.67, 6.83, 39.65], [1.68, 6.83, 39.65], [0.26, 5.41, 38.11], [3.1, 8.25, 38.11], [4.25, 4.82, 37.25], [7.09, 8.84, 37.25], [7.15, 6.97, 35.5], [4.15, 6.84, 35.69], [1.66, 3.37, 35.63], [5.71, 3.43, 35.75], [4.21, 8.95, 34.26], [7.02, 4.84, 34.12], [0.16, 8.54, 33.26], [2.92, 5.55, 33.46], [3.42, 10.35, 31.66], [0.57, 10.05, 30.98], [5.42, 7.15, 31.86], [1.4, 6.82, 31.91], [7.8, 5.58, 30.29], [2.67, 8.25, 30.22], [4.1, 11.66, 53.0], [7.23, 2.0, 53.0], [7.12, 0.07, 51.38], [4.21, 13.59, 51.38], [1.68, 10.28, 51.26], [5.67, 10.29, 51.57], [4.3, 1.87, 49.99], [7.04, 11.78, 49.99], [0.24, 1.36, 48.98], [3.12, 12.29, 48.98], [3.15, 10.28, 47.47], [0.21, 10.29, 47.47], [5.67, 13.74, 47.48], [1.68, 13.74, 47.49], [0.26, 12.32, 45.94], [3.1, 1.34, 45.94], [4.25, 11.73, 45.09], [7.09, 1.92, 45.09], [7.14, 13.73, 43.55], [4.21, 13.75, 43.55], [1.68, 10.28, 43.56], [5.68, 10.28, 43.57], [4.25, 1.95, 42.03], [7.09, 11.71, 42.02], [0.26, 1.36, 41.17], [3.1, 12.29, 41.17], [3.15, 10.28, 39.63], [0.21, 10.29, 39.63], [5.67, 13.74, 39.65], [1.68, 13.74, 39.65], [0.26, 12.32, 38.11], [3.1, 1.34, 38.11], [4.25, 11.73, 37.25], [7.09, 1.92, 37.25], [7.07, 13.7, 35.83], [4.06, 13.62, 35.57], [1.7, 10.24, 35.81], [5.71, 10.32, 35.76], [4.35, 1.92, 34.2], [7.26, 11.71, 34.32], [0.54, 2.02, 32.58], [2.93, 12.29, 33.31], [4.16, 3.5, 32.15], [1.67, 3.61, 30.75], [5.87, 13.41, 32.07], [1.93, 0.13, 31.67], [0.37, 12.63, 30.21], [3.78, 1.01, 30.18]], "largest_force_eV_per_A": 0.036}, "notes_on_the_results": {"warnings": ["ZnSe's bare levels, and so the dipole, are those of its partly filled plane, and may be far from a real surface's. So may the line-up, where the crystals hardly bond.", "The joined cell has rearranged, moving an atom of Se in ZnSe by 2.5 Å and an atom of Ag in Ag₂BaSnSe₄ by 1.8 Å, and another search could end elsewhere.", "Alone, the slab of ZnSe has rearranged, moving an atom of Se by 2.6 Å. Its bare levels are that slab's, and the work is measured against it."]}, "run_times": ["structure search with the learned potential PET-MAD and D3 (208 atoms): 509 s on 16 vCPUs (AMD EPYC).", "r²SCAN+rVV10 potentials and edges of a bulk crystal in our DFT code, 2 runs (2 to 8 atoms): 5 to 8 s each on 16 vCPUs (AMD EPYC, Intel Xeon).", "HSE06 band edges of a bulk crystal in our DFT code, 2 runs (2 to 8 atoms): 6 to 16 s each on 16 vCPUs (AMD EPYC).", "r²SCAN+rVV10 relaxation of a slab in our DFT code, 5 runs (96 to 208 atoms): 102 to 1,388 s each on 16 vCPUs (Intel Xeon).", "r²SCAN+rVV10 single point of a slab in our DFT code, 2 runs (208 atoms): 329 to 499 s each on 60 vCPUs (Intel Xeon).", "r²SCAN+rVV10 single point of a slab in our DFT code, 3 runs (96 to 112 atoms): 168 to 632 s each on 16 vCPUs (Intel Xeon)."]}